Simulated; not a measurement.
{"property": "energy of a planar fault", "host": "BeSe", "host_structure": "zinc-blende", "fault": "antiphase boundary on (1 1 2)", "series": ["The antiphase boundary on (1 1 2) in zinc-blende crystals", "Planar faults in zinc-blende BeSe"], "definition": "The energy is the excess over the perfect crystal, for each unit of the fault's area. The two elements change places across the boundary, so that as built like atoms bond, as many of each. The cell's two boundaries aren't equivalent, and the energy is their mean.", "method": "r²SCAN, with plane waves and PAW, in a periodic cell with no vacuum. The learned potential PET-MAD relaxed 4 shaken starts. None of those settled as this fault. r²SCAN relaxed the ideal structure, with the atoms and the cell's third vector free. No atom was added or removed.", "known_errors": "Boundaries of this sort haven't been checked against measurements. Cells half as long again moved 14 faults' energies by 1.2 mJ/m² (0.5%) on average, and at most by 9 (2.5%). A search with about three times the starts changed none of 19 boundaries drawn at random.", "fault_energy_mJ_per_m2": null, "no_result": "It isn't stable in r²SCAN in this cell: it slid to another structure, or to the perfect crystal.", "starts_on_the_coarser_mesh_r2SCAN": [{"start": "the ideal structure", "atoms": 112, "energy_mJ_per_m2": 1184, "sideways_move_from_the_ideal_ang": 2.63, "ended": "as another structure"}], "perfect_crystal_r2SCAN": {"space_group": "F-43m (216)", "unstrained_cell_to_which_the_indices_refer": {"a_ang": 5.163, "b_ang": 5.163, "c_ang": 5.163, "alpha": 90.0, "beta": 90.0, "gamma": 90.0}, "bulk_modulus_at_fixed_shape_and_sites_GPa": 80, "unstrained_gap_eV": 3.13, "atoms": [{"element": "Be", "neighbours_ang": "4 Se at 2.236", "bader_charge_e": 1.64}, {"element": "Se", "neighbours_ang": "4 Be at 2.236", "bader_charge_e": -1.64}]}, "run_times": ["r²SCAN relaxation of the perfect crystal, in the DFT code (2 atoms): 7 s on 8 vCPUs (AMD EPYC).", "a search of a boundary's structures on the learned potential PET-MAD (112 atoms): 72 s on 16 vCPUs (Intel Xeon).", "r²SCAN relaxation of a fault, with single points of it and of the perfect crystal, in the DFT code (112 atoms): 3,084 s on 16 vCPUs (Intel Xeon)."]}